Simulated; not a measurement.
{"material": "R-3m KLuS₂(10-14) on F-43m GaAs(110)", "family": "junctions of semiconductors and insulators", "design": {"substrate": "GaAs", "film": "KLuS2", "fit": 1}, "method": "One abrupt interface between two stoichiometric slabs in vacuum, at 0 K, with the film strained to the substrate. Indices are on the axes of each space group's standard setting. Each crystal was relaxed beforehand in r²SCAN+rVV10 in VASP. The learned potential PET-MAD ranked its faces and endings, and with D3 chose the arrangement, and but for magnetic metals and some other magnets set the film's thinning and inner displacements and each slab's far face, which DFT holds as they are. r²SCAN+rVV10 in our DFT code (PAW, 480 eV, dipole correction) relaxed up to 6 Å on each side of the interface, and the same atoms of each slab alone, for up to three pairs of endings. The values are those of the pair with the highest work of separation less the cost of its two cuts, which is the potential's less what the bare slabs gain in DFT. Band edges are those of the unstrained bulk crystals in HSE06, plus any spin–orbit shift from r²SCAN in VASP, lined up by the atoms' potentials in each slab's middle, and followed to the interface along any field there.", "check_against_measurements": {"summary": "The valence offsets were compared with published measurements on 103 pairs, whatever face was measured, and the conduction offsets on 40, many of them derived from measured gaps. They were 0.91 and 0.93 eV off (root mean square). Half of the valence offsets were within 0.38 eV, but 19 missed by over 1 eV, and the worst by 3.9 eV. Sorted afterwards, those with a face that is said to be made neutral by a partly filled plane, or with a warning of a field, did no better than predicting no change, and those with a gap of over 6 eV were about 1.2 eV off. The work and the dipole are unchecked. About a fifth of the library was added after this comparison: most of its magnets, ordered alloys and semimetals, every crystal of over 24 atoms, and those with Pr, Nd or a noble gas.", "properties": {"valence offset": {"bar": "missed, with a mean error in a change of 0.92 eV, against a bar of 0.35 and 1.76 for predicting no change", "least_change_taken_as_resolved": "0.95 eV"}, "conduction offset": {"bar": "missed, with a mean error in a change of 0.70 eV, against a bar of 0.35 and 1.42 for predicting no change", "least_change_taken_as_resolved": "0.95 eV"}}}, "known_limit": "Where our DFT code holds a lanthanide's 4f shell in the core, it uses pslibrary's PAW files with an added f projector. That projector was set by agreement with VASP, so a repeat in VASP isn't wholly independent. Our DFT code often warns that a k-mesh, which is shifted off Γ, lacks the crystal's symmetry. For 107 bulk crystals with that warning, the HSE06 gaps were within 0.1 eV of VASP's. Its effect on the slabs is untested.", "warnings": ["The 4f electrons of Lu are held in the core, as for a trivalent atom, by pslibrary's PAW files with an added f projector that was set by agreement with VASP.", "Nothing tests how far the two crystals would react in time, or whether this interface could be grown. Other faces, endings or oxygen contents can give very different values."], "substrate": {"formula": "GaAs", "space_group": "F-43m", "lattice_lengths_A": [5.65, 5.65, 5.65], "face": "(110)", "cells_in_the_ending": 1, "outer_planes_before_relaxing": "GaAs, GaAs at 2.0 Å", "on_the_relaxed_bare_face": "each element's outermost atom lies at a depth of 0.0 Å for As and 0.7 Å for Ga", "hse06_gap_eV": 1.31, "r2scan_rvv10_gap_without_spin_orbit_coupling_eV": 1.02, "spin_orbit_coupling_included": true, "bare_ionisation_energy_eV": 5.17, "bare_electron_affinity_eV": 3.87}, "film": {"formula": "KLuS2", "space_group": "R-3m", "lattice_lengths_A": [3.928, 3.928, 21.756], "face": "(10-14)", "cells_in_the_ending": 1, "outer_planes_before_relaxing": "KLuS, S at 0.4 Å, KLuS at 3.0 Å", "on_the_relaxed_bare_face": "each element's outermost atom lies at a depth of 0.0 Å for K, 0.0 Å for S and 0.4 Å for Lu", "note": "The lattice lengths are the unstrained crystal's, and the bare levels the strained film's.", "hse06_gap_eV": 3.28, "r2scan_rvv10_gap_without_spin_orbit_coupling_eV": 2.74, "spin_orbit_coupling_included": true, "bare_ionisation_energy_eV": 5.35, "bare_electron_affinity_eV": 2.07}, "fit": "2 cells of KLuS₂(10-14) on 3 of GaAs(110), with [1-210] along [1-10], in 67.7 Å² and 128 atoms; the film is strained by +1.7% and −0.9% in the plane and +0.2% along its normal", "values": {"valence_offset_eV": -1.47, "conduction_offset_eV": 0.51, "work_of_separation_J_per_m2": 0.55, "shortest_distance_across_A": 2.42, "interface_dipole_eV": -1.29, "alignment": "straddling (type I), with the lower conduction edge in GaAs and the higher valence edge in GaAs"}, "standard_errors": {}, "definitions": {"valence_offset_eV": "The film's valence edge less the substrate's.", "conduction_offset_eV": "The film's conduction edge less the substrate's.", "work_of_separation_J_per_m2": "The energy to part the interface into two relaxed slabs, with the film still strained.", "shortest_distance_across_A": "The shortest distance between an atom of the substrate and one of the film.", "interface_dipole_eV": "How far joining raises the film's levels against the substrate's, from where a common vacuum level puts them."}, "search": ["the learned potential PET-MAD, with D3's dispersion, relaxed 32 placings, and has a work of separation of 0.51 J/m² for this one", "GaAs ends, before relaxing and in one cell of its face, in GaAs, GaAs at 2.0 Å", "KLuS₂ ends, before relaxing and in one cell of its face, in KLuS, S at 0.4 Å, KLuS at 3.0 Å"], "other_endings": [], "bonding": "shortest distance across 2.42 Å (S–Ga, the film's atom first); contacts within 1.17 times their covalent radii and 0.7 Å of both atoms' shortest: S–Ga 3.0 per nm² at 2.42–2.50 Å, Lu–As 3.0 per nm² at 2.89–2.91 Å, K–As 3.0 per nm² at 2.99–3.38 Å", "structure": {"cell_A": [[3.995, 0.0, 0.0], [0.0, 16.949, 0.0], [0.0, 0.0, 56.0]], "symbols": "Ga As Ga As Ga As Ga As Ga As Ga As Ga As Ga As Ga As Ga As Ga As Ga As Ga As Ga As Ga As Ga As Ga As Ga As Ga As Ga As Ga As Ga As Ga As Ga As Ga As Ga As Ga As Ga As Ga As Ga As Ga As Ga As Ga As Ga As Ga As Ga As S K Lu S S K Lu S S K Lu S S K Lu S S K Lu S S K Lu S S K Lu S S K Lu S S K Lu S S K Lu S S K Lu S S K Lu S S K Lu S S K Lu S", "substrate_atoms": 72, "positions_from_the_learned_potential_A": [[1.99, 2.42, 7.38], [3.99, 1.23, 6.71], [3.99, 0.01, 8.87], [1.99, 4.25, 8.97], [2.0, 2.81, 10.96], [3.99, 1.39, 10.93], [0.0, 0.0, 12.95], [2.0, 4.24, 12.95], [2.0, 2.82, 14.94], [0.0, 1.41, 14.94], [0.0, 0.0, 16.94], [2.0, 4.24, 16.94], [2.0, 2.82, 18.94], [0.0, 1.41, 18.94], [0.0, 0.0, 20.94], [2.0, 4.24, 20.94], [2.0, 2.82, 22.93], [0.0, 1.41, 22.93], [0.0, 16.91, 24.95], [2.0, 4.22, 24.87], [2.0, 2.85, 26.86], [0.0, 1.48, 26.88], [0.0, 0.16, 28.92], [2.0, 4.19, 28.9], [1.99, 8.07, 7.38], [3.99, 6.88, 6.71], [3.99, 5.66, 8.87], [1.99, 9.9, 8.97], [2.0, 8.46, 10.96], [3.99, 7.04, 10.93], [0.0, 5.65, 12.95], [2.0, 9.89, 12.95], [2.0, 8.47, 14.94], [0.0, 7.06, 14.94], [0.0, 5.65, 16.94], [2.0, 9.89, 16.94], [2.0, 8.47, 18.94], [0.0, 7.06, 18.94], [0.0, 5.65, 20.94], [2.0, 9.89, 20.94], [2.0, 8.47, 22.93], [0.0, 7.06, 22.93], [0.0, 5.58, 24.81], [1.99, 9.98, 24.89], [1.99, 8.44, 26.73], [3.99, 7.09, 26.69], [0.0, 5.38, 28.32], [2.0, 9.39, 28.92], [1.99, 13.72, 7.38], [3.99, 12.53, 6.71], [3.99, 11.31, 8.87], [1.99, 15.55, 8.97], [2.0, 14.11, 10.96], [3.99, 12.69, 10.93], [0.0, 11.3, 12.95], [2.0, 15.54, 12.95], [2.0, 14.12, 14.94], [0.0, 12.71, 14.94], [0.0, 11.3, 16.94], [2.0, 15.54, 16.94], [2.0, 14.12, 18.94], [0.0, 12.71, 18.94], [0.0, 11.3, 20.94], [2.0, 15.54, 20.94], [2.0, 14.12, 22.93], [0.0, 12.71, 22.93], [3.99, 11.4, 25.04], [2.0, 15.47, 25.01], [2.0, 14.14, 27.15], [3.99, 12.65, 27.26], [3.99, 10.73, 29.0], [2.0, 15.69, 29.07], [0.0, 4.72, 49.29], [2.0, 10.72, 49.28], [2.0, 6.39, 48.87], [0.01, 8.26, 48.9], [2.0, 6.49, 46.3], [0.0, 12.53, 46.23], [0.0, 8.36, 46.22], [2.0, 10.15, 46.03], [0.0, 8.28, 43.53], [2.0, 5.88, 43.32], [2.0, 10.11, 43.32], [0.0, 11.96, 43.12], [2.0, 10.06, 40.64], [0.0, 7.67, 40.43], [0.0, 11.9, 40.43], [2.0, 5.27, 40.22], [0.0, 11.85, 37.75], [2.0, 9.45, 37.54], [2.0, 5.21, 37.54], [0.0, 7.06, 37.33], [2.0, 5.16, 34.84], [0.01, 11.32, 34.57], [0.0, 7.01, 34.62], [2.0, 8.84, 34.43], [0.0, 6.98, 31.92], [1.99, 4.41, 31.88], [2.0, 8.79, 31.75], [3.99, 10.69, 31.49], [0.0, 13.2, 49.29], [2.0, 2.24, 49.28], [2.0, 14.87, 48.87], [0.01, 16.74, 48.9], [2.0, 14.97, 46.3], [0.0, 4.06, 46.23], [0.0, 16.83, 46.22], [2.0, 1.68, 46.03], [0.0, 16.75, 43.53], [2.0, 14.35, 43.32], [2.0, 1.64, 43.32], [0.0, 3.48, 43.12], [2.0, 1.59, 40.64], [0.0, 16.14, 40.43], [0.0, 3.43, 40.43], [2.0, 13.74, 40.22], [0.0, 3.37, 37.75], [2.0, 0.98, 37.54], [2.0, 13.69, 37.54], [0.0, 15.53, 37.33], [2.0, 13.62, 34.91], [3.99, 2.68, 34.66], [3.99, 15.41, 34.69], [2.0, 0.34, 34.36], [0.0, 15.08, 32.13], [2.0, 13.03, 31.13], [1.99, 16.79, 31.71], [3.99, 1.5, 30.95]], "relaxed_positions_A": [[1.99, 2.42, 7.38], [3.99, 1.23, 6.71], [3.99, 0.01, 8.87], [1.99, 4.25, 8.97], [2.0, 2.81, 10.96], [3.99, 1.39, 10.93], [0.0, 0.0, 12.95], [2.0, 4.24, 12.95], [2.0, 2.82, 14.94], [0.0, 1.41, 14.94], [0.0, 0.0, 16.94], [2.0, 4.24, 16.94], [2.0, 2.82, 18.94], [0.0, 1.41, 18.94], [0.0, 0.0, 20.94], [2.0, 4.24, 20.94], [2.0, 2.82, 22.93], [0.0, 1.41, 22.93], [0.0, 16.91, 24.95], [2.0, 4.23, 24.87], [2.0, 2.84, 26.86], [0.0, 1.47, 26.89], [0.0, 0.16, 28.93], [2.0, 4.18, 28.9], [1.99, 8.07, 7.38], [3.99, 6.88, 6.71], [3.99, 5.66, 8.87], [1.99, 9.9, 8.97], [2.0, 8.46, 10.96], [3.99, 7.04, 10.93], [0.0, 5.65, 12.95], [2.0, 9.89, 12.95], [2.0, 8.47, 14.94], [0.0, 7.06, 14.94], [0.0, 5.65, 16.94], [2.0, 9.89, 16.94], [2.0, 8.47, 18.94], [0.0, 7.06, 18.94], [0.0, 5.65, 20.94], [2.0, 9.89, 20.94], [2.0, 8.47, 22.93], [0.0, 7.06, 22.93], [0.0, 5.59, 24.82], [2.0, 9.98, 24.89], [2.0, 8.45, 26.74], [3.99, 7.09, 26.7], [0.0, 5.38, 28.33], [2.0, 9.39, 28.92], [1.99, 13.72, 7.38], [3.99, 12.53, 6.71], [3.99, 11.31, 8.87], [1.99, 15.55, 8.97], [2.0, 14.11, 10.96], [3.99, 12.69, 10.93], [0.0, 11.3, 12.95], [2.0, 15.54, 12.95], [2.0, 14.12, 14.94], [0.0, 12.71, 14.94], [0.0, 11.3, 16.94], [2.0, 15.54, 16.94], [2.0, 14.12, 18.94], [0.0, 12.71, 18.94], [0.0, 11.3, 20.94], [2.0, 15.54, 20.94], [2.0, 14.12, 22.93], [0.0, 12.71, 22.93], [3.99, 11.4, 25.05], [2.0, 15.46, 25.01], [2.0, 14.15, 27.15], [3.99, 12.66, 27.25], [3.99, 10.73, 29.01], [2.0, 15.68, 29.07], [-0.0, 4.72, 49.3], [2.0, 10.72, 49.29], [2.0, 6.39, 48.88], [0.0, 8.26, 48.91], [2.0, 6.49, 46.31], [0.0, 12.53, 46.24], [-0.0, 8.36, 46.23], [2.0, 10.15, 46.04], [-0.0, 8.28, 43.54], [2.0, 5.88, 43.33], [2.0, 10.11, 43.33], [0.0, 11.96, 43.12], [2.0, 10.06, 40.65], [0.0, 7.67, 40.44], [0.0, 11.9, 40.44], [2.0, 5.27, 40.23], [-0.0, 11.85, 37.76], [2.0, 9.45, 37.55], [2.0, 5.21, 37.55], [0.0, 7.06, 37.34], [2.0, 5.17, 34.85], [0.0, 11.32, 34.58], [0.0, 7.01, 34.64], [2.0, 8.82, 34.42], [0.0, 6.98, 31.92], [2.0, 4.41, 31.88], [2.0, 8.78, 31.77], [4.0, 10.67, 31.5], [-0.0, 13.2, 49.3], [2.0, 2.24, 49.29], [2.0, 14.87, 48.88], [0.0, 16.74, 48.91], [2.0, 14.97, 46.31], [0.0, 4.06, 46.24], [-0.0, 16.83, 46.23], [2.0, 1.68, 46.04], [-0.0, 16.75, 43.54], [2.0, 14.35, 43.33], [2.0, 1.64, 43.33], [0.0, 3.48, 43.12], [2.0, 1.59, 40.65], [0.0, 16.14, 40.44], [0.0, 3.43, 40.44], [2.0, 13.74, 40.23], [-0.0, 3.38, 37.76], [2.0, 0.98, 37.55], [2.0, 13.69, 37.55], [0.0, 15.53, 37.34], [2.0, 13.64, 34.92], [3.99, 2.69, 34.66], [4.0, 15.4, 34.7], [2.0, 0.33, 34.37], [0.0, 15.1, 32.15], [2.0, 13.03, 31.17], [2.0, 16.8, 31.75], [3.99, 1.5, 30.95]], "largest_force_eV_per_A": 0.034}, "notes_on_the_results": {"warnings": ["In the slab of KLuS₂, the elements' potentials have shifted from the bulk's by amounts that differ by 0.25 eV, and their mean places its edges."]}, "run_times": ["structure search with the learned potential PET-MAD and D3 (128 atoms): 154 s on 16 vCPUs (Intel Xeon).", "r²SCAN+rVV10 potentials and edges of a bulk crystal in our DFT code (2 atoms): 9 s on 16 vCPUs (Intel Xeon).", "HSE06 band edges of a bulk crystal in our DFT code (2 atoms): 11 s on 16 vCPUs (Intel Xeon).", "r²SCAN+rVV10 potentials and edges of a bulk crystal in our DFT code (4 atoms): 3 s on 16 vCPUs (AMD EPYC).", "HSE06 band edges of a bulk crystal in our DFT code (4 atoms): 24 s on 16 vCPUs (AMD EPYC).", "r²SCAN+rVV10 relaxation of a slab in our DFT code, 2 runs (56 to 128 atoms): 198 to 1,900 s each on 16 vCPUs (AMD EPYC, Intel Xeon).", "r²SCAN+rVV10 single point of a slab in our DFT code, 2 runs (56 to 128 atoms): 55 to 2,060 s each on 16 vCPUs (AMD EPYC).", "r²SCAN+rVV10 relaxation of a slab in our DFT code (72 atoms): 46 s on 16 vCPUs (AMD EPYC).", "r²SCAN+rVV10 single point of a slab in our DFT code (72 atoms): 60 s on 16 vCPUs (AMD EPYC)."]}